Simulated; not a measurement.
{"series": "Wet etching of SiH₃–SiH₃ by HF₂⁻", "what_changes": "the number of explicit waters", "about": "These values are gathered from the members' own records, and the series may have further members that aren't given here. A pair of members is compared in the methods that have both. The methods disagree on it if two put it in opposite orders, each by more than any stated margin, and it's otherwise too close to tell if one is within that margin. Signs are counted likewise. A percentage is null where the mean size is within the margin. Agreement between methods doesn't show that they're right.", "quantities": [{"quantity": "the free-energy barrier at 25 °C, in kJ/mol, as the largest rise from the separate reactants, their complex or an intermediate", "methods_and_checks": ["Each cluster is a free molecule, whose name gives the bond that breaks after a dash, or as atoms 1 and 2 of its SMILES, and one step's rate isn't a film's etch rate. The functionals' values are def2-TZVPD single points by PySCF 2.15.1, in SMD water unless another continuum is named, on B3LYP-D4's structures, which a learned potential proposed, and with B3LYP-D4's vibrations. Any CCSD(T) is Psi4 1.11's DLPNO, with MP2's correction to the basis limit and ωB97M-V's solvation. The separate reactants are the cluster alone, and the etchant with its waters, each at 1 mol/L but for water, which is pure. Every method's barrier is along the path whose top is the lowest found by ωB97M-V, though it may start from a minimum beside that path, and every method's highest free energy is on that same path, which needn't be the lowest by the other methods. These calculations missed their check against measurements. ωB97M-V's barriers are 13 kJ/mol (17%) off on average for molecules in water, and order 49 of 53 clearly different pairs rightly, but its differences are about as far off as the measured ones are large. Against films' etch rates it's 27 kJ/mol (30%) off for Si, Ge and their compounds, and 44 (54%) too low for metals' oxides. It orders only 24 of 35 clear pairs of films rightly, and wrongly makes nitride faster than silica in dilute HF, and Ge slower than Si in H₂O₂.", {"for": ["no further water molecules", "1 further water molecule"], "about": "The continuum alone hydrates a small ion too weakly, so with few waters the separate reactants lie too high, by tens of kJ/mol where there are none, and the levels above them are too low. The barrier can still be much higher, with so little water to carry a proton or hydrate the group that leaves."}], "members": [{"member": "no further water molecules", "note": "Associative. Its record lists a doubt.", "ωB97M-V": 70.9, "PBE0-D3(BJ)": 75.7, "r²SCAN-D4": 72.3, "LC-ωPBE-D3(BJ)": 88.3, "CCSD(T)": 75.1, "ωB97M-V in C-PCM": 71.0}, {"member": "1 further water molecule", "note": "Associative. Its record lists a doubt.", "ωB97M-V": 95.1, "PBE0-D3(BJ)": 99.2, "r²SCAN-D4": 87.0, "LC-ωPBE-D3(BJ)": 111.1, "CCSD(T)": 106.2, "ωB97M-V in C-PCM": 94.0}, {"member": "2 further water molecules", "note": "Associative.", "ωB97M-V": 101.7, "PBE0-D3(BJ)": 110.9, "LC-ωPBE-D3(BJ)": 125.3, "CCSD(T)": 118.5, "ωB97M-V in C-PCM": 102.4}, {"member": "3 further water molecules", "note": "Associative.", "ωB97M-V": 98.6, "PBE0-D3(BJ)": 106.8, "r²SCAN-D4": 99.5, "LC-ωPBE-D3(BJ)": 122.9, "CCSD(T)": 115.2, "ωB97M-V in C-PCM": 97.6}, {"member": "4 further water molecules", "note": "Associative.", "ωB97M-V": 105.0, "PBE0-D3(BJ)": 104.1, "r²SCAN-D4": 98.2, "LC-ωPBE-D3(BJ)": 119.8, "CCSD(T)": 122.0, "ωB97M-V in C-PCM": 99.9}, {"member": "6 further water molecules", "note": "Direct.", "ωB97M-V": 103.9, "PBE0-D3(BJ)": 104.0, "r²SCAN-D4": 100.2, "LC-ωPBE-D3(BJ)": 112.5, "ωB97M-V in C-PCM": 106.6}]}, {"quantity": "the path's highest free energy above the separate reactants at 25 °C, in kJ/mol", "methods_and_checks": ["Each cluster is a free molecule, whose name gives the bond that breaks after a dash, or as atoms 1 and 2 of its SMILES, and one step's rate isn't a film's etch rate. The functionals' values are def2-TZVPD single points by PySCF 2.15.1, in SMD water unless another continuum is named, on B3LYP-D4's structures, which a learned potential proposed, and with B3LYP-D4's vibrations. Any CCSD(T) is Psi4 1.11's DLPNO, with MP2's correction to the basis limit and ωB97M-V's solvation. The separate reactants are the cluster alone, and the etchant with its waters, each at 1 mol/L but for water, which is pure. Every method's barrier is along the path whose top is the lowest found by ωB97M-V, though it may start from a minimum beside that path, and every method's highest free energy is on that same path, which needn't be the lowest by the other methods. These calculations missed their check against measurements. ωB97M-V's barriers are 13 kJ/mol (17%) off on average for molecules in water, and order 49 of 53 clearly different pairs rightly, but its differences are about as far off as the measured ones are large. Against films' etch rates it's 27 kJ/mol (30%) off for Si, Ge and their compounds, and 44 (54%) too low for metals' oxides. It orders only 24 of 35 clear pairs of films rightly, and wrongly makes nitride faster than silica in dilute HF, and Ge slower than Si in H₂O₂.", {"for": ["no further water molecules", "1 further water molecule"], "about": "The continuum alone hydrates a small ion too weakly, so with few waters the separate reactants lie too high, by tens of kJ/mol where there are none, and the levels above them are too low. The barrier can still be much higher, with so little water to carry a proton or hydrate the group that leaves."}], "members": [{"member": "no further water molecules", "ωB97M-V": 70.9, "PBE0-D3(BJ)": 75.7, "r²SCAN-D4": 72.3, "LC-ωPBE-D3(BJ)": 88.3, "CCSD(T)": 75.1, "ωB97M-V in C-PCM": 71.0}, {"member": "1 further water molecule", "ωB97M-V": 95.1, "PBE0-D3(BJ)": 99.2, "r²SCAN-D4": 87.0, "LC-ωPBE-D3(BJ)": 111.1, "CCSD(T)": 106.2, "ωB97M-V in C-PCM": 94.0}, {"member": "2 further water molecules", "ωB97M-V": 101.7, "PBE0-D3(BJ)": 110.9, "LC-ωPBE-D3(BJ)": 125.3, "CCSD(T)": 118.5, "ωB97M-V in C-PCM": 102.4}, {"member": "3 further water molecules", "ωB97M-V": 98.6, "PBE0-D3(BJ)": 106.8, "r²SCAN-D4": 99.5, "LC-ωPBE-D3(BJ)": 122.9, "CCSD(T)": 115.2, "ωB97M-V in C-PCM": 97.6}, {"member": "4 further water molecules", "ωB97M-V": 105.0, "PBE0-D3(BJ)": 104.1, "r²SCAN-D4": 98.2, "LC-ωPBE-D3(BJ)": 119.8, "CCSD(T)": 122.0, "ωB97M-V in C-PCM": 99.9}, {"member": "6 further water molecules", "ωB97M-V": 103.9, "PBE0-D3(BJ)": 104.0, "r²SCAN-D4": 100.2, "LC-ωPBE-D3(BJ)": 112.5, "ωB97M-V in C-PCM": 106.6}]}]}